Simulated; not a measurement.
{"film": "amorphous Ga–Zn oxide (Ga:Zn = 5:1)", "defect": "one added F", "series": "Added F atoms in amorphous Ga–Zn oxide (Ga:Zn = 5:1), from site to site", "method": "Plane-wave PAW DFT in our DFT code, at the one k-point (¼, ¼, ¼) and at the film's own fixed lattice. r²SCAN found the structures, with the middle of a smooth cutoff at 330 eV in the searches and then at 540 eV. HSE06, DD-PBE0 and HISS are single points at those structures, at 510 eV. DD-PBE0 has 1/ε∞ = 0.309 of exact exchange, by the film's calculated ε∞, and HISS is a double range-separated hybrid. An even number of electrons was relaxed without spin, and then tested for a lower magnetic state in r²SCAN, but not in the hybrids. \"HSE06, relaxed\" is no single point, but has each structure converged again in HSE06. At each charge DFT relaxed starting structures about the site. Where a first round of those gave a form of the wanted sort, with an even number of electrons, a learned potential proposed more. The lowest form of that sort was taken, which needn't be the lowest in the cell. Where hops were searched, it then settled, step by step, into any lower minimum that it reaches with its charge kept, either over less than 0.2 eV or, if that minimum is no hop away, by a way no higher than its lowest hop. The film wasn't annealed about it. Only the ion F⁻ was searched, between the film's atoms or in the place of an O that it pushes out. The first starts lay within about 3.5 Å of the chosen O, and were followed wherever they relaxed to. A hop moves the defect by over 1.5 Å, or changes which anions are bonded to each other. It keeps its charge all the way, and in r²SCAN has a barrier back of at least 0.15 eV. Ways on which the charge leaves for a band weren't aimed at, and don't count. A move of under 2.5 Å counts only if the ion both loses a metal and gains one. Changing places with an O was hardly searched. A hop may only cross the void that it's in, and leaving that can take several times as much, so the lowest doesn't show how mobile it is. A hop's barrier is r²SCAN's highest saddle over the start, with no zero-point energy or correction for images. Where it has several, those within 0.1 eV of that one were tested too, and some lower ones, as where its prefactor is large. Its rate adds the waiting time over any of them that lengthens the wait by a quarter or more in some method. An untested one may still be the slowest. A rate is along that one way, and counts no time in any minimum but the start. A hop's end may fall further. A single hop may be undone, so these aren't the activation energies of diffusion. Climbing-image nudged elastic bands (NEBs) ran towards the likeliest neighbouring minima. A saddle was sought at each hump, and any that converged was relaxed down both sides, until saddles, or NEBs with no hump, joined the two ends, or a few rounds had run. The lowest hops found are given, with each sort of end in turn. Rates are from harmonic transition-state theory with quantum modes and no thermal expansion, times Skodje and Truhlar's tunnelling factor for a parabolic barrier. A prefactor is one saddle's rate divided by exp(−barrier/kT), so it includes the zero-point energy, which the barrier leaves out. Every method's rate has r²SCAN's prefactor, in which any other mode within 15 cm⁻¹ of zero counts as 15. The modes are the whole cell's, at the lower cutoff. Structures and charges are r²SCAN's. A way that was still unjoined after a few rounds of NEBs was dropped, unless those put it under every joined hop, in which case more were run. In, Ga and Zn count as bonded to O, F or N within 2.65, 2.35 and 2.5 Å, and to Cl within 0.35 more. Two anions are bonded within 2.1 Å, or 2.3 with Cl. A metal's count of O leaves out an added O₂. Its bond to O is broken or made if it passes that length by 0.15 Å on both sides.", "film's_making": "The film is modelled by 8 cubic, periodic and stoichiometric cells of 174 atoms, with no surface and no hydrogen of their own. A learned potential cooled each from a melt, at 10 K/ps from 1,900 to 700 K, at no pressure. r²SCAN relaxed the cells to zero pressure, though a cube keeps a shear stress of about 1 GPa, and aged them: it put a vacancy (neutral, and +2) or a proton at each O, or a hydride beside each metal atom, relaxed, undid that and relaxed again, and kept any form that was over 0.04 eV lower with no O–O or metal–metal bond. A wider search can still find lower ones. A sputtered or ALD film isn't made so, and its structure may differ.", "known_errors": "At 14 sites of seven such defects in two compositions, r²SCAN's search was repeated with about twice the starts and paths. Two, of F and Cl in an O's place, found lower starts and hadn't ended. Of the others' 14 lowest barriers, eight stayed within 0.05 eV, and six fell, by 3 to 23%, so a lower hop is often missed. Converged again in cells four times as large, in r²SCAN at the lower cutoff, 13 barriers moved by 0.06 eV (root mean square; 4% of their mean), and one of them by about 20%. Another, which moves 26 atoms, didn't converge there. At the same structures, 94 r²SCAN barriers, none of them O₂'s, differed in VASP by 0.05 eV (root mean square; 4% of their mean), and the oxide ion's by 9%. Against the RPA at the same structures, 131 barriers of F, Cl, N₂ and the oxide ion differed by 8% in r²SCAN, 4% in HSE06, 5% in DD-PBE0 and 14% in HISS (root mean squares, over their mean of 1.3 eV). These defects' prefactors weren't tested, and nor was the harmonic approximation.", "lab_check": "We know of no measured barrier or rate that is surely this defect's, so these values are unchecked.", "cell": {"atoms": "Ga60 Zn12 O102", "side_Å": 12.83, "film's_density_g/cm³": 5.2}, "site": "cell 5, site 133, an O that was chosen at random, apart from its cell's others", "charges": [{"charge": "−1", "start": {"it_is": "a fluoride ion", "its_anions": [{"atom": "F", "its_metals_(and_how_many_O_each_has)": "Ga at 1.94 Å (4 O), Ga at 1.96 Å (4 O)", "Bader_charge_e": -0.81}]}, "search": "21 relaxations at neighbouring places, 24 NEBs and 23 saddles, some of which may be the same", "hops": [{"hop": "F moves to another place", "its_move_Å": 2.42, "its_metals": {"kept": "none", "lost": "Ga2", "gained": "GaZn"}, "saddles_on_the_way": 1, "film's_change": {"furthest_move": "F by 2.42 Å", "move_over_0.5_Å": "1 F, 2 Ga and 1 O", "bonds_broken": "1 Ga–O", "bonds_made": "2 Ga–O and 1 Zn–O"}, "saddle": {"its_unstable_mode_moves_most": "F", "its_anions": [{"atom": "F", "its_metals_(and_how_many_O_each_has)": "Ga at 1.95 Å (4 O), Ga at 2.17 Å (4 O)", "Bader_charge_e": -0.8}], "atoms_within_3.5_Å_of_the_moving_F_xyz": "F 0.00 0.00 0.00; Ga -0.91 0.39 -1.68; Ga 1.27 1.72 0.37; O 0.07 2.06 -1.18; O 2.48 0.36 0.46; O -2.16 -0.44 1.42; O -0.98 -1.32 -2.28; Zn 2.52 -0.71 -1.16; Zn -1.96 -2.17 0.50; O -2.69 0.85 -1.17; Zn -2.76 1.31 0.78; Ga -1.20 -0.37 2.94; O -0.36 -3.12 0.96; O 2.06 0.69 -2.48; O 1.69 -2.37 -1.68; O 0.38 -1.27 3.11; O 0.88 2.60 2.03", "imaginary_wavenumber_cm⁻¹": 60}, "end": {"it_is": "a fluoride ion", "its_anions": [{"atom": "F", "its_metals_(and_how_many_O_each_has)": "Ga at 1.84 Å (4 O), Zn at 2.30 Å (4 O)", "Bader_charge_e": -0.78}]}, "end_over_the_start_eV": {"r²SCAN": 0.02, "HSE06": 0.04, "DD-PBE0": 0.04, "HISS": 0.05, "HSE06, relaxed": 0.04}, "barrier_eV": {"r²SCAN": 0.49, "HSE06": 0.48, "DD-PBE0": 0.49, "HISS": 0.53, "HSE06, relaxed": 0.49}, "barrier's_range_across_methods": {"eV": 0.04, "percent_of_their_mean": 8}, "zero-point_change_eV": 0.01, "rates": {"100 °C": {"prefactor_THz": 0.26, "log10_of_the_rate_per_second": {"r²SCAN": 4.8, "HSE06": 4.9, "DD-PBE0": 4.8, "HISS": 4.3, "HSE06, relaxed": 4.8}, "range_in_decades": 0.5}, "250 °C": {"prefactor_THz": 0.26, "log10_of_the_rate_per_second": {"r²SCAN": 6.7, "HSE06": 6.7, "DD-PBE0": 6.7, "HISS": 6.4, "HSE06, relaxed": 6.7}, "range_in_decades": 0.4}, "400 °C": {"prefactor_THz": 0.26, "log10_of_the_rate_per_second": {"r²SCAN": 7.8, "HSE06": 7.8, "DD-PBE0": 7.8, "HISS": 7.5, "HSE06, relaxed": 7.8}, "range_in_decades": 0.3}}}, {"hop": "F moves to another place", "its_move_Å": 3.46, "its_metals": {"kept": "none", "lost": "Ga2", "gained": "Ga2"}, "saddles_on_the_way": 1, "film's_change": {"furthest_move": "F by 3.46 Å", "move_over_0.5_Å": "1 F, 3 O and 1 Zn", "bonds_made": "1 Zn–O"}, "saddle": {"its_unstable_mode_moves_most": "F", "its_anions": [{"atom": "F", "its_metals_(and_how_many_O_each_has)": "Ga at 1.94 Å (4 O), Ga at 2.11 Å (4 O), Zn at 2.41 Å (4 O)", "Bader_charge_e": -0.82}], "atoms_within_3.5_Å_of_the_moving_F_xyz": "F 0.00 0.00 0.00; Ga -0.26 -1.87 0.44; Ga 0.22 2.09 -0.20; O -0.12 -1.01 2.16; Zn -1.74 -0.28 -1.65; O -0.96 1.61 -1.58; O 2.01 1.38 -0.56; O -0.95 -2.04 -1.27; Ga 0.48 0.62 2.55; O 0.34 2.19 1.67; Ga 2.30 0.36 -2.09; O 1.25 -2.93 0.59; O 0.81 0.16 -3.27; O -3.36 -0.30 -0.53; Ga 3.18 0.93 0.93", "imaginary_wavenumber_cm⁻¹": 80}, "end": {"it_is": "a fluoride ion", "its_anions": [{"atom": "F", "its_metals_(and_how_many_O_each_has)": "Ga at 1.90 Å (4 O), Ga at 2.10 Å (4 O)", "Bader_charge_e": -0.79}]}, "end_over_the_start_eV": {"r²SCAN": 0.35, "HSE06": 0.35, "DD-PBE0": 0.36, "HISS": 0.42, "HSE06, relaxed": 0.35}, "barrier_eV": {"r²SCAN": 0.59, "HSE06": 0.59, "DD-PBE0": 0.59, "HISS": 0.63, "HSE06, relaxed": 0.6}, "barrier's_range_across_methods": {"eV": 0.04, "percent_of_their_mean": 7}, "zero-point_change_eV": 0.01, "rates": {"100 °C": {"prefactor_THz": 0.21, "log10_of_the_rate_per_second": {"r²SCAN": 3.3, "HSE06": 3.3, "DD-PBE0": 3.4, "HISS": 2.8, "HSE06, relaxed": 3.3}, "range_in_decades": 0.6}, "250 °C": {"prefactor_THz": 0.21, "log10_of_the_rate_per_second": {"r²SCAN": 5.6, "HSE06": 5.6, "DD-PBE0": 5.7, "HISS": 5.3, "HSE06, relaxed": 5.6}, "range_in_decades": 0.4}, "400 °C": {"prefactor_THz": 0.22, "log10_of_the_rate_per_second": {"r²SCAN": 6.9, "HSE06": 6.9, "DD-PBE0": 6.9, "HISS": 6.6, "HSE06, relaxed": 6.9}, "range_in_decades": 0.3}}}], "barriers_of_the_other_hops_that_were_found,_in_r²SCAN_at_the_lower_cutoff_eV": [0.62, 0.64, 1.5, 2.02], "notes": ["r²SCAN's search also met a minimum 0.21 eV under the start, with the defect 3.4 Å away and 5 of the atoms moved by over 0.5 Å."]}], "note_on_the_runs": "A run of rough relaxations has up to four, with the time of all and the steps of the longest.", "run_times": ["rough r²SCAN relaxations of a search, in our DFT code, 6 runs (175 atoms): 234 to 730 s each on 4 vCPUs (AMD EPYC, Intel Xeon).", "rough r²SCAN bands, with their saddles and descents, in our DFT code, 24 runs (175 atoms): 206 to 3,077 s each on 4 vCPUs (AMD EPYC, AMD EPYC 9755, Intel Xeon).", "r²SCAN saddle search and single point, in our DFT code, 2 runs (175 atoms): 199 to 234 s each on 8 vCPUs (AMD EPYC).", "single points in HSE06, DD-PBE0, HISS, with the search for lower states, in our DFT code, 4 runs (175 atoms): 38 to 41 s each on one H100.", "HSE06 saddle search and single point, in our DFT code, 2 runs (175 atoms): 25 to 30 s each on one H100.", "r²SCAN relaxation and single point, in our DFT code, 2 runs (175 atoms): 207 to 226 s each on 8 vCPUs (AMD EPYC 9755).", "HSE06 relaxation and single point, in our DFT code, 2 runs (175 atoms): 22 to 30 s each on one H100.", "the whole cell's rough r²SCAN force constants, by finite differences, in our DFT code, 3 runs (175 atoms): 209 to 243 s each on one H100."]}